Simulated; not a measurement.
{"property": "local vibrational modes of a defect", "host": "Hf₀.₅Zr₀.₅O₂ in hafnia's polar orthorhombic form, with Hf and Zr in alternate (001) planes", "formula": "HfZrO4", "defect": "Al on a site of Hf paired with an interstitial H", "symbol": "Al_Hf–H_i", "charge": "-2", "space_group_of_the_host": "Pc", "series": ["Local modes of an interstitial H paired with another defect, in Hf₀.₅Zr₀.₅O₂ in hafnia's polar orthorhombic form, with Hf and Zr in alternate (001) planes", "Local modes of Al_Hf–H_i in Hf₀.₅Zr₀.₅O₂ in hafnia's polar orthorhombic form, with Hf and Zr in alternate (001) planes, by charge", "Local modes of Al_Hf–H_i(-2) across hosts"], "method": "Every value is calculated by DFT, and not measured, in the plane-wave PAW program VASP 6.6.1, and is in the meta-GGA r²SCAN unless it's under another method's name. The cell has 144 sites, on the lattice of r²SCAN in our DFT code, with one mean-value k-point, a cutoff of 500 eV and the PAW files Al, H_GW, Hf_sv_GW, O_GW_new and Zr_sv_GW. Its charge has a uniform background, and its forces no correction for that. Each run began with a rough one in PBEsol, from neutral atoms, whose mismatch in charge can set off a BRMIX warning there. The form and spin that it starts from were the lowest at this charge in HSE06, in a search of many sites, shapes and spins in our DFT code, on an earlier build, in which this charge is stable for some Fermi levels. That leaves out states whose carrier spreads into the host's bands. Such a search misses a lower form in about 4% of cases. r²SCAN relaxed that start, and moved the light atom (H#1) by ±0.02 Å along three axes. The other force constants began as the perfect supercell's in r²SCAN, with guessed springs for new bonds. Those that a local mode needs were then calculated, by further moves along it, until at least 95% of it lay along calculated moves. That analysis is by our own code. To compare methods, r²SCAN, the screened hybrid HSE06 and the GGAs PBEsol and RPBE were each set to relax the defect in a cell of 96 sites with one k-point, and to move it there along the highest of those modes, up to three (only the highest of a degenerate set), allowing for a small change in their shape. All keep that one lattice. Each method's own would change its values. There is no dispersion term, spin–orbit coupling, temperature or zero-point expansion of the lattice.", "lab_check": "For modes of H, r²SCAN passed a check against 43 measured lines, mostly stretches, in Si, Ge, III–V and II–VI compounds and oxides. Taking the anharmonic fundamental where one is given, it was 3.3% off on average and 12% at worst, and its changes between defects in one host were 15% off, with the right sign in all 61 that were over 3%. Ten of those stretches have only a harmonic value, which was 5% too high on average. With the same anharmonic shifts, HSE06 was about 4% off (mostly too high), PBEsol 6% (mostly too low) and RPBE 3%. Over both H and heavier atoms, 45 isotope shifts were 4.6% off. Most of the measured lines were read in abstracts, reviews and tables, and no mode in a gap of the host's bands was among them.", "known_error": "Most defects' modes in such crystals differ by under 3% between this cell and a smaller one. But among those for which the smaller was given up, as here, they differed by up to 15%, and no cell larger than this one was tried. Harder PAW files at 950 eV changed 115 defects' modes by 0.5% on average and 7% at most. Moving every atom changed three defects' by at most 0.2%. A mode near a band's edge can count as local in one cell and not in another, and one can be missed if it's weakly localised, above all in a gap, or if it lies mostly on a displaced neighbour. Under 1,000 cm⁻¹ HSE06's values, which come from its forces, are now and then rough. ", "definitions": "A local mode here lies outside the perfect crystal's phonon bands (over 1% above their top, or in a gap and 2.5% clear of them), and has at least 30% of its kinetic energy on the light atoms and their neighbours. The defect's other atoms may have modes of their own, which are given apart, and only where they were calculated and lie over 2% above the bands. The point group is that of the atoms within about 3 Å of the defect, to 0.05 Å. Modes that it makes degenerate are given as one, at their mean, since the cell's shape and its k-points can split them, and can lower the point group too. Wavenumbers are harmonic unless they're called anharmonic, and are for each element's commonest isotope. Whether a mode shows in infrared absorption or Raman scattering isn't calculated. A light atom's force constants and own wavenumbers are with every other atom held, along its three principal axes, and aren't lines of a spectrum. Its quartiles are those of the wavenumbers among which its kinetic energy along that axis is shared once all atoms move. Inside the host's bands these are rough, since they rest mostly on the perfect crystal's force constants, and are no sharp lines. A small v is a vacancy.", "notes": ["A smaller cell, of 96 sites, was tried first and given up. A light atom's bond came out 1.7% off the search's."], "structure_in_r²SCAN": {"shape": "One Al lies on a 7-fold site of Hf, with 6 O at 1.90 to 2.09 Å. One H lies between the sites, with 1 Zr at 1.97 Å, 4 O at 2.11 to 2.28 Å and 2 Hf at 2.13 to 2.20 Å. Those two atoms are 3.34 Å apart. Of the host's other atoms, these have drawn together: Zr–O from 3.23 to 2.40 Å.", "point_group": "C1", "atoms_Å": {"H#1": "0.000 0.000 0.000", "Zr#2": "0.150 0.396 1.921", "O#3": "-0.699 -1.008 -1.722", "Hf#4": "-2.055 0.337 -0.462", "Hf#5": "0.544 -2.083 -0.444", "O#6": "-0.965 1.887 0.770", "O#7": "1.004 -1.406 1.475", "O#8": "-1.706 -0.577 1.395", "O#9": "1.876 1.353 0.579", "Al#10": "3.306 0.300 -0.359"}, "largest_force_left_eV/Å": 0.01}, "electrons_in_r²SCAN": {"net_spin_μB": 0, "least_gap_within_one_spin_at_the_k_point_eV": 3.94, "energies_of_other_net_spins_above_it_unrelaxed_with_96_sites_and_one_k_point_eV": {"2 μB": 4.21}}, "top_of_the_host's_phonon_bands_in_r²SCAN": "784 cm⁻¹, from the force constants of a perfect cell of 144 sites. Those lack the long-range field of the longest longitudinal optical waves, which may lie higher, or in a gap. Without that field a gap among the optical bands can also close, and a mode in it then isn't listed.", "local_modes": [{"r²SCAN_wavenumber_cm⁻¹": 1550, "degeneracy": 1, "lies": "98% above the host's phonon bands", "shares_of_its_kinetic_energy": {"H#1": 0.98}, "moves_for_a_longest_of_1": {"H#1": "-0.11 -0.35 -0.93"}, "changes_of_bonds_with_those_moves": {"H#1–Zr#2": 0.99, "H#1–O#3": -0.99, "H#1–Hf#4": -0.26, "H#1–Hf#5": -0.49, "H#1–O#6": 0.57, "H#1–O#7": 0.45, "H#1–O#8": 0.4, "H#1–O#9": 0.52}, "isotopes_in_r²SCAN": [{"change": "D in place of H at H#1", "wavenumber_cm⁻¹": 1110, "shift_cm⁻¹": -440.5, "ratio_of_H's_to_D's": 1.397}], "by_method_with_96_sites_and_one_k_point_cm⁻¹": {"r²SCAN": 1537, "HSE06": 1524, "PBEsol": 1478, "RPBE": 1529}, "methods'_range_as_%_of_their_mean": 3.9}, {"r²SCAN_wavenumber_cm⁻¹": 1177, "degeneracy": 1, "lies": "50% above the host's phonon bands", "shares_of_its_kinetic_energy": {"H#1": 0.93, "O#6": 0.03, "O#7": 0.02}, "moves_for_a_longest_of_1": {"H#1": "0.80 -0.59 0.12"}, "changes_of_bonds_with_those_moves": {"H#1–Hf#4": 0.89, "H#1–Hf#5": -0.73, "H#1–O#6": 0.83, "H#1–O#7": -0.84, "H#1–O#8": 0.39, "H#1–O#9": -0.33}, "isotopes_in_r²SCAN": [{"change": "D in place of H at H#1", "wavenumber_cm⁻¹": 871, "shift_cm⁻¹": -306.3, "ratio_of_H's_to_D's": 1.352}], "by_method_with_96_sites_and_one_k_point_cm⁻¹": {"r²SCAN": 1191, "HSE06": 1210, "PBEsol": 1153, "RPBE": 1163}, "methods'_range_as_%_of_their_mean": 4.9}, {"r²SCAN_wavenumber_cm⁻¹": 1090, "degeneracy": 1, "lies": "39% above the host's phonon bands", "shares_of_its_kinetic_energy": {"H#1": 0.93, "O#8": 0.03}, "moves_for_a_longest_of_1": {"H#1": "0.60 0.72 -0.35"}, "changes_of_bonds_with_those_moves": {"H#1–Zr#2": 0.15, "H#1–O#3": 0.27, "H#1–Hf#4": 0.39, "H#1–Hf#5": 0.47, "H#1–O#6": -0.25, "H#1–O#7": 0.42, "H#1–O#8": 0.89, "H#1–O#9": -0.82}, "isotopes_in_r²SCAN": [{"change": "D in place of H at H#1", "wavenumber_cm⁻¹": 809, "shift_cm⁻¹": -280.7, "ratio_of_H's_to_D's": 1.347}, {"change": "¹⁸O in place of ¹⁶O at O#8", "wavenumber_cm⁻¹": 1088, "shift_cm⁻¹": -1.8}], "by_method_with_96_sites_and_one_k_point_cm⁻¹": {"r²SCAN": 1098, "HSE06": 1105, "PBEsol": 1036, "RPBE": 1056}, "methods'_range_as_%_of_their_mean": 6.4}], "light_atoms_in_r²SCAN": [{"atom": "H#1", "neighbours_Å": {"Zr#2": 1.967, "O#3": 2.114, "Hf#4": 2.133, "Hf#5": 2.199, "O#6": 2.255, "O#7": 2.272, "O#8": 2.277, "O#9": 2.384}, "principal_axes": [{"axis": "0.11 0.34 0.93", "force_constant_eV/Å²": 8.73, "own_wavenumber_cm⁻¹": 1534, "quartiles_cm⁻¹": [1550, 1550, 1550]}, {"axis": "0.84 -0.54 0.09", "force_constant_eV/Å²": 4.82, "own_wavenumber_cm⁻¹": 1141, "quartiles_cm⁻¹": [1180, 1180, 1180]}, {"axis": "0.53 0.77 -0.35", "force_constant_eV/Å²": 4.16, "own_wavenumber_cm⁻¹": 1059, "quartiles_cm⁻¹": [1090, 1090, 1090]}], "harmonic_zero_point_energy_saved_by_D_meV": 67}], "bonds_by_method_with_96_sites_and_one_k_point_Å": {"H#1–Zr#2": {"r²SCAN": 1.97, "HSE06": 1.98, "PBEsol": 1.982, "RPBE": 1.968}}, "host_crystal": {"primitive_cell_Å": ["0.0000 5.0511 0.0000", "-0.0077 0.0000 5.0781", "5.2654 0.0000 -0.0080"], "supercell_matrices": {"144 sites": [[-2, 1, -1], [1, -2, -1], [-1, -2, 1]], "96 sites": [[0, 0, 2], [1, 2, 0], [-2, 0, 1]]}}, "run_times": ["r²SCAN relaxation, force constants and local modes, in VASP, in the small cell (97 atoms): 3,100 s on 16 vCPUs (AMD EPYC).", "r²SCAN relaxation, force constants and local modes, in VASP, in the main cell (145 atoms): 7,617 s on 16 vCPUs (AMD EPYC).", "r²SCAN relaxation and displacements, in VASP, in the small cell (97 atoms): 2,581 s on 16 vCPUs (Intel Xeon).", "HSE06 relaxation and displacements, in VASP, in the small cell (97 atoms): 6,412 s on 32 vCPUs (Intel Xeon).", "PBEsol relaxation and displacements, in VASP, in the small cell (97 atoms): 1,511 s on 16 vCPUs (AMD EPYC).", "RPBE relaxation and displacements, in VASP, in the small cell (97 atoms): 1,986 s on 16 vCPUs (AMD EPYC).", "r²SCAN single point at another spin, in VASP, in the small cell (97 atoms): 300 s on 16 vCPUs (AMD EPYC)."]}